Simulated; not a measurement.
{"formula": "RaSrCaMoO6", "space_group": "F-43m", "property": "Bader charges", "method": {"name": "r²SCAN, with Bader's analysis of the density", "program": "our DFT code", "known_error": "In our tests on over 100 crystals, our DFT code's and VASP's mean charges of an element differed by 0.01 e in the median, and by about 0.3 e at most, in perchlorates, where our DFT code's match a calculation with all the electrons."}, "notes": ["A Bader charge is not an oxidation state: in a salt it's usually smaller, and in an alloy it also counts how the atoms share the space.", "Our own script averages the atoms' charges, and gives any maximum of the density on a bond between two like atoms of a non-metal or metalloid to those atoms.", "The values leave out spin–orbit coupling.", "The remaining notes are on the crystal's structure and ground state.", "Nearly all the compounds of Ra from which the hull is built are copies of like elements' compounds, so a missing competing phase is likelier than usual.", "The gap in r²SCAN is typically 20 to 30% too narrow, by our tests."], "values": {"mean_charges_e": {"Ra": 1.63, "Sr": 1.67, "Ca": 1.56, "Mo": 2.89, "O": -1.29}, "mean_basin_volumes_Å3": {"Ra": 24.9, "Sr": 18.4, "Ca": 10.7, "Mo": 8.2, "O": 14.1}}, "structure": {"cell": {"a": 8.374}, "sites": [["Ra", "4a", 0, 0, 0], ["Sr", "4b", 0.5, 0.5, 0.5], ["Ca", "4c", 0.25, 0.25, 0.25], ["Mo", "4d", 0.75, 0.75, 0.75], ["O", "24g", 0.5209, 0.25, 0.25]], "relaxed_in": "r²SCAN", "starting_structure": "a guess, made by putting other elements into another crystal's structure, with its cell estimated from like compounds, by learned potentials and a fit to DFT's volumes"}, "ground_state": {"method": "r²SCAN", "program": "our DFT code", "energy_above_hull_meV_per_atom": 43, "magnetic_order": "none"}, "run_times": {"this_property": ["Our DFT code, r²SCAN single point with Bader charges (10 atoms, 7×7×7 k-mesh): 17 s on 4 vCPUs (Intel Xeon)."]}}